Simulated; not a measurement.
{"material": "amorphous As₂₁Sb₁₃Ge₆S₆₀", "family": "chalcogenide glasses", "design": {"Ge": 6, "As": 21, "Sb": 13, "Si": 0, "Ga": 0, "chalcogens": {"S": 100}}, "nominal_atomic_percent": {"As": 21, "Sb": 13, "Ge": 6, "S": 60.0}, "method": "One small cell of this glass, which a learned potential quenched from the melt. r²SCAN-D3 in the DFT code relaxed the atoms without spin, in a cell whose volume the potential had set, and HSE06 was run on the result. A gap lies between a cell's highest filled and lowest empty levels at Γ. The gap without tail states leaves about four orbitals per hundred atoms out of each band. The formation energy is from the elements' crystals, with no correction. The quench is many orders of magnitude faster than any real melt's, and the glass has no hydrogen or pores, so a deposited film may be denser or lighter. This composition may crystallise or unmix when it is really melted. In tests r²SCAN-D3 lowered the potential's resting cells by 20 to 75 meV/atom, so the potential's structures are approximate.", "check_against_measurements": "None of these values has been checked against measurements.", "atoms_in_the_cell": {"As": 16, "Ge": 5, "S": 47, "Sb": 10}, "shows_crystalline_order": false, "formation_energy_ev_per_atom": -0.166, "r2scan_gap_ev": 1.34, "r2scan_gap_without_tail_states_ev": 2.073, "hse06_gap_ev": 1.806, "hse06_gap_without_tail_states_ev": 2.638, "relaxation": {"converged": true, "steps": 26, "energy_change_ev": -2.669, "largest_force_left_ev_per_angstrom": 0.028}, "structure_from_the_learned_potential": {"cubic_cell_side_angstrom": 12.982, "positions_angstrom": {"As": [[6.265, 1.164, 8.887], [4.687, 7.71, 4.466], [5.629, 7.942, 6.819], [3.411, 2.59, 3.529], [0.466, 11.103, 8.917], [8.979, 5.693, 2.855], [10.783, 0.602, 3.744], [7.688, 8.152, 9.884], [8.276, 2.681, 1.12], [3.011, 5.396, 12.158], [6.371, 5.562, 0.438], [0.105, 9.062, 12.95], [0.134, 12.167, 5.876], [3.782, 10.844, 5.68], [8.862, 7.731, 12.097], [8.644, 1.842, 6.294]], "Ge": [[12.118, 12.299, 0.84], [5.408, 2.893, 5.822], [10.179, 10.913, 10.867], [5.426, 6.087, 9.707], [12.394, 6.49, 2.405]], "S": [[0.642, 10.19, 6.857], [12.165, 4.261, 2.433], [6.135, 9.278, 3.629], [4.658, 4.36, 10.913], [12.736, 7.344, 4.444], [9.117, 6.482, 4.952], [12.504, 0.063, 7.998], [7.077, 6.715, 2.276], [11.04, 11.753, 5.109], [1.351, 4.439, 7.728], [1.399, 2.124, 10.441], [2.606, 12.018, 9.159], [0.969, 7.186, 0.967], [5.807, 11.036, 4.6], [10.648, 9.615, 9.103], [2.091, 9.705, 12.083], [6.139, 3.534, 1.424], [8.616, 1.012, 4.186], [7.459, 3.735, 5.796], [8.712, 12.267, 9.947], [4.281, 6.343, 0.818], [2.898, 9.051, 4.602], [5.569, 8.039, 10.79], [10.758, 6.653, 11.501], [4.428, 0.815, 11.937], [9.454, 9.858, 12.691], [4.317, 6.323, 7.76], [12.937, 10.402, 1.788], [4.139, 4.392, 4.729], [2.393, 3.669, 0.478], [11.18, 6.494, 7.831], [4.721, 2.659, 7.949], [4.52, 9.755, 7.552], [2.961, 11.913, 1.907], [7.666, 1.039, 12.641], [1.638, 1.997, 4.833], [7.629, 5.968, 9.285], [11.934, 12.19, 11.566], [5.473, 10.484, 0.017], [0.491, 1.087, 1.22], [11.544, 3.491, 5.932], [10.146, 12.566, 1.819], [10.377, 7.492, 1.952], [9.253, 3.946, 12.617], [4.955, 1.18, 4.439], [7.065, 0.327, 6.941], [7.748, 2.774, 9.415]], "Sb": [[2.124, 0.091, 11.653], [11.912, 4.193, 8.256], [9.32, 1.584, 10.907], [3.491, 9.611, 1.182], [5.135, 12.695, 1.042], [1.899, 1.324, 8.192], [12.942, 3.345, 0.205], [10.524, 8.402, 4.387], [0.797, 4.285, 5.309], [12.116, 7.728, 9.728]]}}, "structure_relaxed_by_dft": {"cubic_cell_side_angstrom": 12.982, "positions_angstrom": {"As": [[6.07, 0.897, 8.972], [4.887, 7.595, 4.652], [5.708, 7.996, 7.014], [3.204, 2.393, 3.636], [0.424, 10.918, 9.287], [9.078, 5.981, 2.351], [10.541, 0.323, 3.949], [8.174, 7.814, 9.507], [8.6, 2.686, 1.021], [3.058, 5.597, 12.17], [6.518, 5.502, 0.152], [0.33, 9.362, 0.139], [12.747, 12.215, 6.071], [3.879, 10.728, 5.802], [9.497, 7.434, 11.651], [8.384, 1.537, 6.325]], "Ge": [[11.94, 12.471, 0.913], [5.139, 2.678, 6.031], [10.124, 10.902, 10.836], [5.653, 6.047, 9.714], [12.381, 6.744, 2.524]], "S": [[0.635, 10.333, 7.139], [12.191, 4.52, 2.338], [6.193, 9.142, 3.668], [4.609, 4.451, 10.906], [12.686, 7.103, 4.715], [8.796, 6.095, 4.605], [12.195, 0.483, 7.865], [7.303, 7.133, 1.61], [10.667, 11.573, 5.457], [0.656, 4.248, 7.71], [1.267, 2.197, 10.487], [2.562, 12.146, 9.322], [1.113, 7.571, 1.364], [6.054, 10.738, 4.941], [10.875, 9.87, 8.958], [2.343, 9.759, 12.214], [6.53, 3.68, 1.498], [8.345, 0.737, 4.189], [7.203, 3.444, 5.879], [8.686, 12.17, 9.806], [4.503, 6.397, 0.745], [3.084, 8.931, 4.729], [6.189, 7.993, 10.69], [11.667, 7.018, 11.171], [4.422, 1.141, 11.914], [9.398, 9.571, 12.422], [4.406, 6.347, 7.887], [0.195, 10.866, 1.884], [3.787, 4.157, 5.034], [2.347, 3.872, 0.49], [10.556, 6.606, 7.586], [4.543, 2.435, 8.167], [4.46, 9.74, 7.72], [3.272, 12.25, 1.964], [8.027, 0.888, 12.661], [1.276, 1.776, 4.705], [7.767, 5.605, 9.128], [11.789, 12.263, 11.67], [5.784, 10.779, 0.062], [0.224, 1.36, 1.2], [11.174, 3.543, 5.379], [9.988, 12.357, 1.965], [10.478, 7.787, 2.065], [9.515, 3.862, 12.382], [4.68, 1.0, 4.652], [6.816, 0.056, 6.984], [7.586, 2.513, 9.342]], "Sb": [[2.206, 0.172, 11.648], [11.174, 4.155, 7.711], [9.375, 1.521, 10.735], [3.855, 9.948, 1.302], [5.39, 0.065, 0.938], [1.541, 1.384, 8.198], [12.873, 3.599, 0.066], [10.377, 7.773, 5.387], [0.592, 4.118, 5.137], [12.663, 8.166, 9.181]]}}, "run_times": ["a learned potential's quench at 0.5 K/ps in LAMMPS, 4 melts to a run, 4 runs (400 atoms): 5,357 to 7,165 s each on 4 vCPUs (AMD EPYC, Intel Xeon).", "a learned potential's quench of 6 small cells in LAMMPS (82 atoms): 344 s on 4 vCPUs (AMD EPYC).", "r²SCAN-D3 relaxation, 6 runs (78 to 82 atoms): 92 to 172 s each on 16 vCPUs (AMD EPYC, Intel Xeon).", "r²SCAN-D3 single point, 6 runs (78 to 82 atoms): 6 to 16 s each on 16 vCPUs (AMD EPYC, Intel Xeon).", "HSE06 single point, 6 runs (78 to 82 atoms): 20 to 28 s each on 16 vCPUs (AMD EPYC)."]}